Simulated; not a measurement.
{"material": "P4/nmm LaSF(001) on P4₂/mnm GeO₂(100)", "family": "junctions of semiconductors and insulators", "design": {"substrate": "GeO2", "film": "LaSF", "fit": 1}, "method": "One abrupt interface between two stoichiometric slabs in vacuum, at 0 K, with the film strained to the substrate. Indices are on the axes of each space group's standard setting. Each crystal was relaxed beforehand in r²SCAN+rVV10 in VASP. The learned potential PET-MAD ranked its faces and endings, and with D3 chose the arrangement, and but for magnetic metals and some other magnets set the film's thinning and inner displacements and each slab's far face, which DFT holds as they are. r²SCAN+rVV10 in our DFT code (PAW, 480 eV, dipole correction) relaxed up to 6 Å on each side of the interface, and the same atoms of each slab alone, for up to three pairs of endings. The values are those of the pair with the highest work of separation less the cost of its two cuts, which is the potential's less what the bare slabs gain in DFT. Band edges are those of the unstrained bulk crystals in HSE06, plus any spin–orbit shift from r²SCAN in VASP, lined up by the atoms' potentials in each slab's middle, and followed to the interface along any field there.", "check_against_measurements": {"summary": "The valence offsets were compared with published measurements on 103 pairs, whatever face was measured, and the conduction offsets on 40, many of them derived from measured gaps. They were 0.91 and 0.93 eV off (root mean square). Half of the valence offsets were within 0.38 eV, but 19 missed by over 1 eV, and the worst by 3.9 eV. Sorted afterwards, those with a face that is said to be made neutral by a partly filled plane, or with a warning of a field, did no better than predicting no change, and those with a gap of over 6 eV were about 1.2 eV off. The work and the dipole are unchecked. About a fifth of the library was added after this comparison: most of its magnets, ordered alloys and semimetals, every crystal of over 24 atoms, and those with Pr, Nd or a noble gas.", "properties": {"valence offset": {"bar": "missed, with a mean error in a change of 0.92 eV, against a bar of 0.35 and 1.76 for predicting no change", "least_change_taken_as_resolved": "0.95 eV"}, "conduction offset": {"bar": "missed, with a mean error in a change of 0.70 eV, against a bar of 0.35 and 1.42 for predicting no change", "least_change_taken_as_resolved": "0.95 eV"}}}, "warnings": ["Nothing tests how far the two crystals would react in time, or whether this interface could be grown. Other faces, endings or oxygen contents can give very different values."], "substrate": {"formula": "GeO2", "space_group": "P4_2/mnm", "lattice_lengths_A": [4.4, 4.4, 2.875], "face": "(100)", "cells_in_the_ending": 1, "outer_planes_before_relaxing": "O, Ge at 0.9 Å, O at 1.7 Å, O at 2.2 Å", "on_the_relaxed_bare_face": "each element's outermost atom lies at a depth of 0.0 Å for O and 1.0 Å for Ge", "hse06_gap_eV": 3.75, "r2scan_rvv10_gap_without_spin_orbit_coupling_eV": 2.51, "spin_orbit_coupling_included": true, "bare_ionisation_energy_eV": 9.58, "bare_electron_affinity_eV": 5.83}, "film": {"formula": "LaSF", "space_group": "P4/nmm", "lattice_lengths_A": [4.039, 4.039, 6.932], "face": "(001)", "cells_in_the_ending": 1, "outer_planes_before_relaxing": "S, La at 0.8 Å, F₂ at 2.4 Å", "on_the_relaxed_bare_face": "each element's outermost atom lies at a depth of 0.0 Å for S, 0.9 Å for La and 2.4 Å for F", "note": "The lattice lengths are the unstrained crystal's, and the bare levels the strained film's.", "hse06_gap_eV": 2.35, "r2scan_rvv10_gap_without_spin_orbit_coupling_eV": 1.82, "spin_orbit_coupling_included": true, "bare_ionisation_energy_eV": 6.93, "bare_electron_affinity_eV": 4.58}, "fit": "3 cells of LaSF(001) on 4 of GeO₂(100), with [110] along [001], in 50.6 Å² and 150 atoms; the film is strained by +2.7% and +0.7% in the plane and −1.8% along its normal", "values": {"valence_offset_eV": 2.48, "conduction_offset_eV": 1.09, "work_of_separation_J_per_m2": 0.26, "shortest_distance_across_A": 3.11, "interface_dipole_eV": -0.17, "alignment": "staggered (type II), with the lower conduction edge in GeO₂ and the higher valence edge in LaSF"}, "standard_errors": {}, "definitions": {"valence_offset_eV": "The film's valence edge less the substrate's.", "conduction_offset_eV": "The film's conduction edge less the substrate's.", "work_of_separation_J_per_m2": "The energy to part the interface into two relaxed slabs, with the film still strained.", "shortest_distance_across_A": "The shortest distance between an atom of the substrate and one of the film.", "interface_dipole_eV": "How far joining raises the film's levels against the substrate's, from where a common vacuum level puts them."}, "search": ["the learned potential PET-MAD, with D3's dispersion, relaxed 32 placings, and has a work of separation of 0.35 J/m² for this one", "GeO₂ ends, before relaxing and in one cell of its face, in O, Ge at 0.9 Å, O at 1.7 Å, O at 2.2 Å", "LaSF ends, before relaxing and in one cell of its face, in S, La at 0.8 Å, F₂ at 2.4 Å"], "other_endings": [], "bonding": "shortest distance across 3.11 Å (S–O, the film's atom first); contacts within 1.17 times their covalent radii and 0.7 Å of both atoms' shortest: none", "structure": {"cell_A": [[-5.751, 0.0, 0.0], [-2.875, -8.799, 0.0], [0.0, 0.0, 51.84]], "symbols": "O Ge O O Ge O O Ge O O Ge O O Ge O O Ge O O Ge O O Ge O O Ge O O Ge O O Ge O O Ge O O Ge O O Ge O O Ge O O Ge O O Ge O O Ge O O Ge O O Ge O O Ge O O Ge O O Ge O O Ge O O Ge O O Ge O O Ge O O Ge O O Ge O O Ge O O Ge O O Ge O S La F F La S S La F F La S S La F F La S S La F F La S S La F F La S S La F F La S S La F F La S S La F F La S S La F F La S", "substrate_atoms": 96, "positions_from_the_learned_potential_A": [[-5.75, -2.8, 6.74], [-4.31, -2.27, 7.71], [-5.75, -1.2, 8.48], [-4.31, -3.48, 9.1], [-5.75, -4.4, 9.91], [-4.31, -0.85, 10.76], [-5.75, -3.05, 11.26], [-4.31, -2.2, 12.11], [-5.75, -1.34, 12.97], [-4.31, -3.54, 13.46], [-5.75, -4.4, 14.31], [-4.31, -0.86, 15.17], [-5.75, -3.06, 15.66], [-4.31, -2.2, 16.51], [-5.75, -1.34, 17.37], [-4.31, -3.54, 17.86], [-5.75, -4.4, 18.71], [-4.31, -0.85, 19.58], [-5.75, -3.05, 20.09], [-4.32, -2.19, 20.91], [-5.75, -1.28, 21.75], [-4.31, -3.39, 22.36], [-5.74, -4.47, 23.13], [-4.32, -0.6, 24.1], [-2.88, -2.8, 6.74], [-1.44, -2.27, 7.71], [-2.88, -1.2, 8.48], [-1.44, -3.48, 9.1], [-2.88, -4.4, 9.91], [-1.44, -0.85, 10.76], [-2.88, -3.05, 11.26], [-1.44, -2.2, 12.11], [-2.88, -1.34, 12.97], [-1.44, -3.54, 13.46], [-2.88, -4.4, 14.31], [-1.44, -0.86, 15.17], [-2.88, -3.06, 15.66], [-1.44, -2.2, 16.51], [-2.88, -1.34, 17.37], [-1.44, -3.54, 17.86], [-2.88, -4.4, 18.71], [-1.44, -0.85, 19.58], [-2.87, -3.06, 20.09], [-1.43, -2.19, 20.91], [-2.87, -1.29, 21.75], [-1.43, -3.39, 22.35], [-2.87, -4.45, 23.08], [-1.42, -0.59, 24.1], [-5.75, -7.2, 6.74], [-4.31, -6.67, 7.71], [-5.75, -5.6, 8.48], [-4.31, -7.88, 9.1], [-5.75, -8.8, 9.91], [-4.31, -5.25, 10.76], [-5.75, -7.45, 11.26], [-4.31, -6.6, 12.11], [-5.75, -5.74, 12.97], [-4.31, -7.94, 13.46], [-2.88, 0.0, 14.31], [-4.31, -5.26, 15.17], [-5.75, -7.46, 15.66], [-4.31, -6.6, 16.51], [-5.75, -5.74, 17.37], [-4.31, -7.94, 17.86], [-2.88, 0.0, 18.71], [-4.31, -5.25, 19.59], [-5.75, -7.45, 20.09], [-4.31, -6.59, 20.91], [-5.75, -5.68, 21.77], [-4.32, -7.78, 22.36], [-2.87, -0.09, 23.11], [-4.28, -4.97, 24.11], [-2.88, -7.2, 6.74], [-7.19, -6.67, 7.71], [-2.88, -5.6, 8.48], [-7.19, -7.88, 9.1], [-2.88, -8.8, 9.91], [-7.19, -5.25, 10.76], [-2.88, -7.45, 11.26], [-7.19, -6.6, 12.11], [-2.88, -5.74, 12.97], [-7.19, -7.94, 13.46], [0.0, 0.0, 14.31], [-7.19, -5.26, 15.17], [-2.88, -7.46, 15.66], [-7.19, -6.6, 16.51], [-2.88, -5.74, 17.37], [-7.19, -7.94, 17.86], [0.0, 0.0, 18.71], [-7.19, -5.25, 19.58], [-2.88, -7.46, 20.1], [-7.19, -6.59, 20.91], [-2.87, -5.68, 21.75], [-7.18, -7.78, 22.36], [-5.74, -0.05, 23.1], [-7.21, -4.96, 24.12], [-2.82, -4.49, 45.1], [-2.82, -1.57, 44.23], [-1.39, -3.03, 42.65], [-4.26, -3.04, 42.65], [-2.83, -4.5, 41.07], [-2.83, -1.57, 40.28], [-2.83, -4.5, 38.18], [-2.83, -1.57, 37.39], [-1.39, -3.03, 35.83], [-4.27, -3.03, 35.83], [-2.83, -4.5, 34.27], [-2.83, -1.57, 33.47], [-2.83, -4.5, 31.37], [-2.83, -1.58, 30.54], [-1.4, -3.02, 29.06], [-4.26, -3.02, 29.06], [-2.83, -4.51, 27.35], [-2.84, -1.65, 26.69], [-5.7, -7.43, 45.1], [-5.7, -4.5, 44.23], [-4.26, -5.97, 42.65], [-7.14, -5.97, 42.65], [-5.7, -7.44, 41.07], [-5.71, -4.5, 40.28], [-5.71, -7.43, 38.18], [-5.71, -4.5, 37.39], [-4.27, -5.97, 35.83], [-7.14, -5.97, 35.83], [-5.71, -7.43, 34.27], [-5.71, -4.5, 33.47], [-5.71, -7.43, 31.37], [-5.71, -4.49, 30.52], [-4.26, -6.0, 29.03], [-7.16, -6.01, 29.03], [-5.71, -7.43, 27.45], [-5.71, -4.46, 26.8], [-5.7, -1.56, 45.1], [-2.82, -7.43, 44.23], [-4.26, -0.1, 42.65], [-1.39, -0.1, 42.65], [-5.7, -1.57, 41.07], [-2.83, -7.43, 40.28], [-5.71, -1.57, 38.18], [-2.83, -7.43, 37.39], [-4.27, -0.1, 35.83], [-1.39, -0.1, 35.83], [-5.71, -1.57, 34.27], [-2.83, -7.43, 33.47], [-5.71, -1.57, 31.37], [-2.83, -7.44, 30.57], [-4.27, -0.09, 29.0], [-1.39, -0.09, 29.0], [-5.71, -1.56, 27.37], [-2.84, -7.4, 26.58]], "relaxed_positions_A": [[-5.75, -2.8, 6.74], [-4.31, -2.27, 7.71], [-5.75, -1.2, 8.48], [-4.31, -3.48, 9.1], [-5.75, -4.4, 9.91], [-4.31, -0.85, 10.76], [-5.75, -3.05, 11.26], [-4.31, -2.2, 12.11], [-5.75, -1.34, 12.97], [-4.31, -3.54, 13.46], [-5.75, -4.4, 14.31], [-4.31, -0.86, 15.17], [-5.75, -3.06, 15.66], [-4.31, -2.2, 16.51], [-5.75, -1.34, 17.37], [-4.31, -3.54, 17.86], [-5.75, -4.4, 18.71], [-4.31, -0.85, 19.56], [-5.74, -3.06, 20.07], [-4.31, -2.19, 20.92], [-5.75, -1.26, 21.73], [-4.31, -3.39, 22.35], [-5.74, -4.49, 23.14], [-4.31, -0.63, 24.07], [-2.88, -2.8, 6.74], [-1.44, -2.27, 7.71], [-2.88, -1.2, 8.48], [-1.44, -3.48, 9.1], [-2.88, -4.4, 9.91], [-1.44, -0.85, 10.76], [-2.88, -3.05, 11.26], [-1.44, -2.2, 12.11], [-2.88, -1.34, 12.97], [-1.44, -3.54, 13.46], [-2.88, -4.4, 14.31], [-1.44, -0.86, 15.17], [-2.88, -3.06, 15.66], [-1.44, -2.2, 16.51], [-2.88, -1.34, 17.37], [-1.44, -3.54, 17.86], [-2.88, -4.4, 18.71], [-1.44, -0.86, 19.56], [-2.87, -3.06, 20.07], [-1.43, -2.19, 20.92], [-2.87, -1.28, 21.72], [-1.42, -3.4, 22.34], [-2.87, -4.47, 23.07], [-1.42, -0.62, 24.07], [-5.75, -7.2, 6.74], [-4.31, -6.67, 7.71], [-5.75, -5.6, 8.48], [-4.31, -7.88, 9.1], [-5.75, -8.8, 9.91], [-4.31, -5.25, 10.76], [-5.75, -7.45, 11.26], [-4.31, -6.6, 12.11], [-5.75, -5.74, 12.97], [-4.31, -7.94, 13.46], [-2.88, 0.0, 14.31], [-4.31, -5.26, 15.17], [-5.75, -7.46, 15.66], [-4.31, -6.6, 16.51], [-5.75, -5.74, 17.37], [-4.31, -7.94, 17.86], [-2.88, 0.0, 18.71], [-4.32, -5.26, 19.56], [-5.75, -7.46, 20.07], [-4.31, -6.6, 20.92], [-5.75, -5.67, 21.73], [-4.31, -7.8, 22.34], [-2.86, -0.1, 23.11], [-4.28, -5.03, 24.06], [-2.88, -7.2, 6.74], [-7.19, -6.67, 7.71], [-2.88, -5.6, 8.48], [-7.19, -7.88, 9.1], [-2.88, -8.8, 9.91], [-7.19, -5.25, 10.76], [-2.88, -7.45, 11.26], [-7.19, -6.6, 12.11], [-2.88, -5.74, 12.97], [-7.19, -7.94, 13.46], [0.0, 0.0, 14.31], [-7.19, -5.26, 15.17], [-2.88, -7.46, 15.66], [-7.19, -6.6, 16.51], [-2.88, -5.74, 17.37], [-7.19, -7.94, 17.86], [0.0, 0.0, 18.71], [-7.19, -5.26, 19.56], [-2.87, -7.46, 20.07], [-7.18, -6.6, 20.91], [-2.87, -5.68, 21.71], [-7.17, -7.79, 22.35], [-5.74, -0.05, 23.12], [-7.21, -5.02, 24.06], [-2.83, -4.5, 45.14], [-2.83, -1.58, 44.27], [-1.39, -3.04, 42.69], [-4.27, -3.04, 42.69], [-2.84, -4.51, 41.11], [-2.84, -1.58, 40.32], [-2.84, -4.51, 38.22], [-2.84, -1.58, 37.43], [-1.4, -3.04, 35.87], [-4.27, -3.04, 35.86], [-2.84, -4.51, 34.3], [-2.84, -1.58, 33.51], [-2.84, -4.51, 31.41], [-2.84, -1.58, 30.61], [-1.4, -3.04, 29.1], [-4.27, -3.04, 29.1], [-2.84, -4.51, 27.49], [-2.84, -1.64, 26.71], [-5.7, -7.44, 45.14], [-5.7, -4.51, 44.27], [-4.27, -5.98, 42.69], [-7.15, -5.98, 42.69], [-5.71, -7.44, 41.11], [-5.71, -4.51, 40.32], [-5.71, -7.44, 38.22], [-5.71, -4.51, 37.43], [-4.27, -5.98, 35.87], [-7.15, -5.98, 35.86], [-5.71, -7.44, 34.3], [-5.71, -4.51, 33.51], [-5.71, -7.44, 31.41], [-5.71, -4.51, 30.6], [-4.26, -6.0, 29.05], [-7.16, -6.0, 29.05], [-5.71, -7.44, 27.53], [-5.71, -4.46, 26.76], [-5.7, -1.57, 45.14], [-2.83, -7.44, 44.27], [-4.27, -0.11, 42.69], [-1.4, -0.11, 42.69], [-5.71, -1.58, 41.11], [-2.84, -7.44, 40.32], [-5.71, -1.58, 38.22], [-2.84, -7.44, 37.43], [-4.27, -0.11, 35.87], [-1.4, -0.11, 35.86], [-5.71, -1.58, 34.3], [-2.84, -7.44, 33.51], [-5.71, -1.58, 31.41], [-2.84, -7.44, 30.63], [-4.28, -0.09, 29.04], [-1.39, -0.09, 29.04], [-5.71, -1.58, 27.49], [-2.84, -7.43, 26.56]], "largest_force_eV_per_A": 0.181}, "run_times": ["structure search with the learned potential PET-MAD and D3 (150 atoms): 683 s on 16 vCPUs (AMD EPYC).", "r²SCAN+rVV10 potentials and edges of a bulk crystal in our DFT code, 2 runs (6 atoms): 4 to 9 s each on 16 vCPUs (AMD EPYC, Intel Xeon).", "HSE06 band edges of a bulk crystal in our DFT code, 2 runs (6 atoms): 5 to 19 s each on 16 vCPUs (AMD EPYC, Intel Xeon).", "r²SCAN+rVV10 relaxation of a slab in our DFT code, 3 runs (54 to 150 atoms): 111 to 805 s each on 16 vCPUs (AMD EPYC, Intel Xeon).", "r²SCAN+rVV10 single point of a slab in our DFT code, 3 runs (54 to 150 atoms): 36 to 206 s each on 16 vCPUs (AMD EPYC, Intel Xeon)."]}